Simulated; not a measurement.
{"formula": "CuRhSiS4", "space_group": "Imma", "property": "lattice thermal conductivity", "of": {"temperature_K": 300}, "method": {"name": "the phonons' Boltzmann equation with three-phonon, four-phonon and isotope scattering, and wave-like tunnelling between branches, on forces from r²SCAN", "program": "The DFT code, phono3py 4.13 and FourPhonon 1.3, with our own scripts for the force constants", "known_error": "In our test of r²SCAN near 300 K on 44 crystals that are bonded in three dimensions, it lay typically 13% above single crystals' measured values and 50% above polycrystals', and one in ten was off by a factor of 2."}, "notes": ["The conductivity is a mean over directions, for the perfect lattice as it is at 0 K, whether or not that survives to this temperature.", "The force constants were fitted to the forces in 100 randomly displaced supercells, with Born charges found by perturbation theory with r²SCAN.", "The strongest bonds set the cubic forces' share, which says little of a loosely held atom.", "The carriers' medians are weighted by the heat that each mode carries, and that of the free path needn't be the product of the other two. These medians follow whichever modes still carry the heat, so more scattering can raise them.", "Branches are counted from the lowest at each wavevector.", "The phonons' mesh has 630 wavevectors, and a listed mode's share of the heat is that of all its equivalent wavevectors together. The modes nearest Γ also stand for the longer waves that the mesh misses, so their shares, and those of the lowest frequencies, depend on the mesh.", "Tunnelling between branches is in the conductivity, and is left out of the shares of the heat and of the medians.", "The crystal is taken as perfectly ordered, and any mixing of its elements on one kind of site, as in a solid solution, would usually lower the conductivity, and greatly if their masses differ widely.", "An element's sites are numbered in the order in which the structure lists them.", "Wavevectors q are in the reciprocal axes of the conventional cell.", "The remaining notes are on the crystal's structure and ground state.", "r²SCAN puts Cu's and Ag's filled d levels too high, so such a compound's gap is typically 0.6 to 1.1 eV too narrow, and can close."], "structure": {"cell": {"a": 6.84, "b": 6.992, "c": 9.653}, "sites": [["Cu", "4e", 0, 0.25, 0.6198], ["Rh", "4a", 0, 0, 0], ["Si", "4c", 0.25, 0.25, 0.25], ["S", "8h", 0, 0.0198, 0.2444], ["S", "8i", 0.2308, 0.25, 0.0146]], "relaxed_in": "r²SCAN", "starting_structure": "a guess, made by putting other elements into another crystal's structure, and relaxing or resizing it with learned potentials"}, "values": {"conductivity_W_per_m_K": 14, "conductivity_by_axis_W_per_m_K": {"a": 14, "b": 14, "c": 14}, "isotopically_pure_conductivity_W_per_m_K": 14, "conductivity_in_100_nm_grains_W_per_m_K": 6.4, "conductivity_by_axis_within_one_100_nm_grain_W_per_m_K": {"a": 6.8, "b": 6.3, "c": 6.0}, "frequency_below_which_heat_is_carried_in_100_nm_grains_cm-1": {"50%": 84, "90%": 216}, "percent_of_heat_by_the_lowest_three_branches_in_100_nm_grains": 66, "lattice_thermal_diffusivity_mm2_per_s": 6.6, "isochoric_heat_capacity_MJ_per_m3_K": 2.15, "heat_carriers": {"median_free_path_nm": 150, "median_speed_km_per_s": 3.5, "median_lifetime_ps": 39, "percent_of_heat_capacity_that_carries_half_the_heat": 0.62}, "frequency_below_which_heat_is_carried_cm-1": {"50%": 58, "90%": 168}, "percent_of_heat_by_frequency_cm-1": {"0 to 25": 6, "25 to 50": 30, "50 to 75": 30, "75 to 100": 16, "100 to 125": 2, "125 to 150": 2, "150 to 175": 5, "175 to 200": 3, "200 to 225": 1, "over 225": 4}, "percent_of_heat_by_branch": {"1": 31, "2": 35, "3": 18, "4": 0, "5": 0, "6": 0, "7 to 42": 15}, "modes_that_carry_the_most_heat": [{"branch": 2, "at": "q = (1/9, 0, 0)", "equivalent_wavevectors": 2, "frequency_cm-1": 22, "speed_km_per_s": 4.1, "lifetime_ps": 300, "percent_of_heat": 2.9}, {"branch": 2, "at": "q = (1/9, 1/7, 1/5)", "equivalent_wavevectors": 8, "frequency_cm-1": 43, "speed_km_per_s": 3.8, "lifetime_ps": 70, "percent_of_heat": 2.4}, {"branch": 3, "at": "q = (0, 0, 1/5)", "equivalent_wavevectors": 2, "frequency_cm-1": 43, "speed_km_per_s": 6.2, "lifetime_ps": 73, "percent_of_heat": 2.3}, {"branch": 3, "at": "q = (1/9, 0, 1/5)", "equivalent_wavevectors": 4, "frequency_cm-1": 58, "speed_km_per_s": 6.3, "lifetime_ps": 43, "percent_of_heat": 2.2}, {"branch": 2, "at": "q = (1/9, 1/7, 0)", "equivalent_wavevectors": 4, "frequency_cm-1": 36, "speed_km_per_s": 4.0, "lifetime_ps": 110, "percent_of_heat": 2.2}, {"branch": 1, "at": "q = (1/9, 1/7, 1/5)", "equivalent_wavevectors": 8, "frequency_cm-1": 37, "speed_km_per_s": 3.5, "lifetime_ps": 80, "percent_of_heat": 2.2}, {"branch": 2, "at": "q = (0, 0, 1/5)", "equivalent_wavevectors": 2, "frequency_cm-1": 28, "speed_km_per_s": 4.0, "lifetime_ps": 160, "percent_of_heat": 2.1}, {"branch": 1, "at": "q = (0, 1/7, 1/5)", "equivalent_wavevectors": 4, "frequency_cm-1": 33, "speed_km_per_s": 3.4, "lifetime_ps": 140, "percent_of_heat": 2.1}], "heat_capacity_weighted_anharmonic_linewidth_percent_of_frequency": 1.0, "cubic_forces_at_classical_thermal_displacements_percent_of_harmonic": 14, "four_phonon_percent_of_heat_carrying_phonons_scattering": 6, "tunnelling_percent_of_conductivity": 2}, "ground_state": {"method": "r²SCAN", "program": "dft", "energy_above_hull_meV_per_atom": 0, "magnetic_order": "none"}, "notes_on_the_results": {"notes": ["The conductivity would be 7% higher without four-phonon scattering, and unchanged in the relaxation-time approximation.", "Our own correction for the longest sound waves, which phono3py's mesh samples poorly, gives 15% of the conductivity.", "The grains' walls are taken to scatter every phonon. The conductivity in grains includes 0.25 W/(m K) of tunnelling, which was calculated again with the walls' scattering added to the modes' widths. The values by axis within one grain include tunnelling.", "By the fitted force constants, the lowest optical mode at Γ is 115 cm⁻¹, moving the atoms mostly along b, with 94% of its kinetic energy on Cu; and the lowest mode of the waves that double the cell, at q = (1/2, 0, 1/2), is 79 cm⁻¹, moving the atoms mostly along b, with 36% of its kinetic energy on Rh, 30% on S (17% on S2 and 13% on S1) and 28% on Cu. A mode can be low because its atoms are heavy, so these shares needn't show which atom is held most loosely.", "A separate calculation of its harmonic spectrum, by frozen waves, found no imaginary mode at its own wavevectors."]}, "run_times": {"this_property": ["Drawing of randomly displaced supercells: 3 s on 4 vCPUs (AMD EPYC).", "r²SCAN single point, 98 runs: from 10 s (42 atoms, 12 k-points) to 27 s (70 atoms, 12 k-points) on 16 vCPUs (AMD EPYC), summing to 28 min.", "r²SCAN single point, 6 runs (42 atoms, 9 k-points): 15 to 25 s each on 4 vCPUs (AMD EPYC), summing to 2.1 min.", "r²SCAN DFPT permittivity and Born charges with their ground state (14 atoms, 5×5×5 k-mesh, further k-points of its own for the field's response): 31 s on 16 vCPUs (AMD EPYC).", "phono3py and FourPhonon, phonon Boltzmann transport with three-phonon scattering and randomly sampled four-phonon processes, after a fit of force constants to given forces (14 atoms, 630 three-phonon q-points): 4.4 min on 16 vCPUs (AMD EPYC).", "Together these used 8.8 vCPU-hours."]}}